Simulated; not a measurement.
{"series": "Local modes of P_Si–C_i in 4H-SiC, by charge", "what_changes": "the charge", "about": "These values are gathered from the members' own records, and the series may have further members that aren't given here. A pair of members is compared in the methods that have both. The methods disagree on it if two put it in opposite orders, each by more than any stated margin, and it's otherwise too close to tell if one is within that margin. Signs are counted likewise. A percentage is null where the mean size is within the margin. Agreement between methods doesn't show that they're right.", "quantities": [{"quantity": "the harmonic wavenumber of the highest local vibrational mode of the defect's light atoms and their neighbours, in cm⁻¹", "methods_and_checks": ["Plane-wave PAW DFT in VASP, by finite displacements, in cells of 64 to 224 sites. Each method relaxes the defect itself, on one fixed lattice. A mode counts as local only outside the host's phonon bands, so a defect with none may still vibrate faster than one whose mode lies in a gap between them. Another method's value is for the mode that is highest in r²SCAN, though it may not be that method's own highest. It's r²SCAN's value times their ratio, which may be from a smaller cell or fewer k-points. A small v is a vacancy. For modes of heavier atoms, r²SCAN passed a check against 45 measured lines in semiconductors, with none in an oxide. It found no mode for one. Its harmonic values of the rest were 2.0% off on average and 9% at worst, and its changes between defects in one host were 8% off, with the right sign in 269 of the 270 that were over 3%. HSE06 was about 2% off, and PBEsol and RPBE 3 to 4% too low."], "members": [{"member": "-1", "note": "In r²SCAN it lies 47% above the host's phonon bands. The light atom with the largest share is C (66%), which is nearest to C at 1.45 Å and P at 1.63 Å.", "r²SCAN": 1407.0, "HSE06": 1430.0, "PBEsol": 1390.0, "RPBE": 1383.0}, {"member": "0", "note": "In r²SCAN it lies 54% above the host's phonon bands. The light atom with the largest share is C (61%), which is nearest to C at 1.40 Å and P at 1.66 Å.", "r²SCAN": 1469.0, "HSE06": 1495.0, "PBEsol": 1451.0, "RPBE": 1444.0}, {"member": "+1", "note": "In r²SCAN it lies 55% above the host's phonon bands. The light atom with the largest share is C (46%), which is nearest to C at 1.36 Å and Si at 1.79 Å. Its spin is undecided.", "r²SCAN": 1481.0, "HSE06": 1501.0, "PBEsol": 1472.0, "RPBE": 1463.0}], "agreement": {"margin": 10.0, "all methods": {"on_each_member's_sign": {"agree": 3, "disagree": 0}, "on_each_pair's_order": {"agree": 2, "disagree": 0, "too_close_to_tell": 1}}, "HSE06 against r²SCAN": {"on_each_member's_sign": {"agree": 3, "disagree": 0}, "on_each_pair's_order": {"agree": 2, "disagree": 0, "too_close_to_tell": 1}, "mean_difference": 23.0, "mean_absolute_difference_as_percent_of_the_mean_size": 1.6, "mean_absolute_difference_in_changes_between_members_as_percent_of_their_mean_size": 8.1}, "PBEsol against r²SCAN": {"on_each_member's_sign": {"agree": 3, "disagree": 0}, "on_each_pair's_order": {"agree": 3, "disagree": 0}, "mean_difference": -14.7, "mean_absolute_difference_as_percent_of_the_mean_size": 1.0, "mean_absolute_difference_in_changes_between_members_as_percent_of_their_mean_size": 12.2}, "RPBE against r²SCAN": {"on_each_member's_sign": {"agree": 3, "disagree": 0}, "on_each_pair's_order": {"agree": 3, "disagree": 0}, "mean_difference": -22.3, "mean_absolute_difference_as_percent_of_the_mean_size": 1.5, "mean_absolute_difference_in_changes_between_members_as_percent_of_their_mean_size": 9.5}}}]}